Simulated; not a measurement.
{"material": "amorphous Si₉₅Ti₅ oxynitride with 12% N", "family": "silicate, aluminate and oxynitride glasses", "design": {"Al": 0, "Mg": 0, "Sr": 0, "La": 0, "Y": 0, "Sc": 0, "Ta": 0, "Ti": 5, "nitrogen": 12}, "nominal_atomic_percent": {"Si": 32.91, "Ti": 1.73, "O": 57.52, "N": 7.84}, "method": "One small cell of this glass, which a learned potential quenched from the melt. r²SCAN in the DFT code relaxed the atoms without spin, in a cell whose volume the potential had set, and HSE06 was run on the result. A gap lies between a cell's highest filled and lowest empty levels at Γ, so tail and defect states count. The formation energy is from the elements' crystals and O₂ and N₂ molecules, with no correction. The quench is many orders of magnitude faster than any real melt's, and the glass has no hydrogen or pores, so a deposited film may be denser or lighter. This composition may crystallise, unmix or lose nitrogen when it is really melted.", "check_against_measurements": "None of these values has been checked against measurements.", "atoms_in_the_cell": {"N": 6, "O": 45, "Si": 26, "Ti": 1}, "shows_crystalline_order": false, "formation_energy_ev_per_atom": -2.643, "r2scan_gap_ev": 2.068, "hse06_gap_ev": 3.222, "relaxation": {"converged": true, "steps": 6, "energy_change_ev": -0.107, "largest_force_left_ev_per_angstrom": 0.042}, "structure_from_the_learned_potential": {"cubic_cell_side_angstrom": 10.396, "positions_angstrom": {"N": [[4.403, 9.36, 6.521], [6.751, 2.726, 7.101], [0.963, 5.068, 1.682], [3.703, 4.223, 1.332], [6.847, 8.034, 6.723], [9.754, 7.668, 1.699]], "O": [[0.683, 2.005, 4.288], [7.849, 3.867, 9.507], [2.821, 4.131, 8.115], [10.377, 10.04, 3.418], [9.192, 3.61, 1.227], [7.931, 3.3, 4.787], [2.042, 8.36, 7.54], [6.457, 5.438, 7.972], [6.498, 3.598, 1.433], [7.024, 0.479, 5.7], [3.12, 5.662, 4.387], [9.214, 5.406, 3.39], [8.622, 9.453, 10.322], [2.468, 5.934, 10.007], [7.878, 1.533, 0.449], [0.625, 4.047, 9.613], [0.99, 2.215, 0.989], [2.279, 0.676, 2.607], [0.738, 9.935, 0.677], [3.102, 0.713, 0.084], [2.98, 6.852, 2.028], [4.393, 0.186, 4.2], [4.42, 7.025, 7.738], [5.422, 5.818, 5.608], [7.668, 9.909, 2.234], [3.218, 8.246, 4.267], [3.959, 9.002, 9.332], [9.761, 7.87, 6.906], [6.056, 0.266, 8.004], [4.731, 1.887, 2.238], [5.192, 4.131, 3.598], [0.958, 6.935, 3.688], [8.528, 8.202, 4.59], [4.192, 9.631, 1.746], [9.322, 1.761, 6.279], [1.512, 2.439, 6.698], [0.952, 5.995, 7.854], [8.293, 5.882, 5.799], [2.032, 10.311, 5.165], [3.96, 1.756, 7.431], [5.962, 10.218, 0.135], [10.246, 4.154, 5.52], [0.182, 7.98, 9.401], [5.501, 2.948, 9.114], [3.775, 3.628, 5.732]], "Si": [[10.387, 6.223, 2.55], [0.634, 7.58, 7.899], [0.348, 3.725, 0.797], [0.232, 2.605, 5.746], [10.045, 8.713, 0.322], [3.66, 8.457, 7.825], [8.4, 7.501, 6.06], [7.779, 3.148, 0.586], [6.166, 9.719, 6.644], [7.737, 2.032, 5.904], [5.798, 6.589, 6.999], [6.689, 3.891, 8.39], [2.581, 6.943, 3.598], [4.414, 4.804, 4.82], [7.49, 10.382, 0.668], [3.002, 3.002, 6.996], [2.655, 5.454, 1.186], [3.497, 9.573, 5.121], [4.972, 3.535, 2.074], [5.511, 1.809, 7.914], [1.188, 0.531, 3.953], [4.039, 0.546, 2.693], [8.866, 4.694, 4.825], [1.723, 5.019, 8.899], [1.711, 0.798, 0.925], [4.353, 9.974, 0.144]], "Ti": [[8.993, 8.923, 3.03]]}}, "structure_relaxed_by_dft": {"cubic_cell_side_angstrom": 10.396, "positions_angstrom": {"N": [[4.395, 9.375, 6.527], [6.735, 2.738, 7.101], [0.958, 5.07, 1.684], [3.699, 4.2, 1.347], [6.846, 8.046, 6.709], [9.761, 7.715, 1.74]], "O": [[0.71, 2.031, 4.269], [7.84, 3.86, 9.507], [2.832, 4.125, 8.14], [10.376, 10.092, 3.386], [9.192, 3.578, 1.223], [7.899, 3.337, 4.786], [2.038, 8.346, 7.555], [6.432, 5.442, 7.987], [6.499, 3.624, 1.434], [7.012, 0.489, 5.691], [3.125, 5.624, 4.373], [9.179, 5.445, 3.376], [8.644, 9.482, 10.319], [2.463, 5.932, 10.023], [7.833, 1.53, 0.459], [0.629, 4.039, 9.621], [1.001, 2.211, 0.977], [2.308, 0.674, 2.592], [0.767, 9.938, 0.645], [3.14, 0.72, 0.099], [2.967, 6.839, 2.036], [4.408, 0.159, 4.192], [4.412, 7.027, 7.723], [5.415, 5.805, 5.615], [7.637, 9.885, 2.233], [3.216, 8.211, 4.299], [3.952, 8.987, 9.332], [9.759, 7.865, 6.932], [6.048, 0.286, 8.005], [4.78, 1.859, 2.235], [5.22, 4.092, 3.623], [0.955, 6.908, 3.706], [8.562, 8.224, 4.604], [4.225, 9.602, 1.745], [9.309, 1.782, 6.234], [1.49, 2.462, 6.695], [0.959, 5.979, 7.864], [8.296, 5.901, 5.797], [2.039, 10.32, 5.145], [3.941, 1.752, 7.429], [5.967, 10.196, 0.106], [10.234, 4.169, 5.475], [0.186, 7.956, 9.426], [5.48, 2.946, 9.116], [3.781, 3.621, 5.75]], "Si": [[10.391, 6.222, 2.551], [0.629, 7.555, 7.922], [0.345, 3.725, 0.802], [0.226, 2.623, 5.714], [10.048, 8.728, 0.33], [3.65, 8.451, 7.824], [8.413, 7.516, 6.06], [7.77, 3.146, 0.584], [6.16, 9.738, 6.648], [7.717, 2.065, 5.895], [5.789, 6.576, 6.992], [6.667, 3.895, 8.406], [2.579, 6.912, 3.603], [4.418, 4.783, 4.824], [7.487, 10.375, 0.673], [2.988, 3.007, 7.002], [2.669, 5.443, 1.196], [3.497, 9.565, 5.111], [4.979, 3.534, 2.085], [5.493, 1.826, 7.91], [1.201, 0.553, 3.924], [4.08, 0.524, 2.68], [8.847, 4.711, 4.8], [1.733, 5.011, 8.92], [1.732, 0.804, 0.914], [4.361, 9.952, 0.149]], "Ti": [[8.994, 8.953, 3.042]]}}, "run_times": ["a learned potential's quench at 7 K/ps in LAMMPS, 4 melts to a run, 4 runs (396 to 404 atoms): 4,221 to 6,425 s each on 4 vCPUs (AMD EPYC).", "a learned potential's quench of 6 small cells in LAMMPS (78 atoms): 295 s on 4 vCPUs (AMD EPYC).", "r²SCAN relaxation, 6 runs (78 atoms): 30 to 99 s each on 16 vCPUs (Intel Xeon).", "r²SCAN single point, 6 runs (78 atoms): 7 to 19 s each on 16 vCPUs (Intel Xeon).", "HSE06 single point, 6 runs (78 atoms): 17 to 36 s each on 16 vCPUs (Intel Xeon)."]}